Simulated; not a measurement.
{"title": "A molecule breaks one of a surface atom's bonds (the etchant: HCl; the proton's relay: none; the surface: amorphous Si₃N₄ with 4.3 F and 4.3 NH per nm²; the site: 2; the bond: to *NH (a back bond); the atom's end groups: F; the atom's bonds to the solid: 3)", "sort": "a molecule breaks one of a surface atom's bonds", "series": [{"series": "A molecule breaks one of a surface atom's bonds (the proton's relay: none; the surface: amorphous Si₃N₄ with 4.3 F and 4.3 NH per nm²; the site: 2; the bond: to *NH (a back bond); the atom's end groups: F; the atom's bonds to the solid: 3)", "what_changes": "the etchant", "here": "HCl"}, {"series": "A molecule breaks one of a surface atom's bonds (the etchant: HCl; the proton's relay: none; the surface: amorphous Si₃N₄ with 4.3 F and 4.3 NH per nm²; the site: 2; the atom's end groups: F; the atom's bonds to the solid: 3; the kind of bond: one to the solid)", "what_changes": "the bond", "here": "to *NH (a back bond)"}, {"series": "A molecule breaks one of a surface atom's bonds (the etchant: HCl; the proton's relay: none; the atom's end groups: F; the atom's bonds to the solid: 3; the kind of bond: one to the solid)", "what_changes": "the surface and its site, and where an atom has unlike bonds the one that breaks", "here": "amorphous Si₃N₄ with 4.3 F and 4.3 NH per nm²; site 2; (*N)₂(*NH)SiF; bond to *NH (a back bond)"}, {"series": "A molecule breaks one of a surface atom's bonds (the etchant: HCl; the proton's relay: none; the surface: amorphous Si₃N₄ with 4.3 F and 4.3 NH per nm²; the site: 2; the atom's end groups at first: F; the kind of bond: one to the solid; the earlier steps' gas: HF)", "what_changes": "the number of earlier steps on that atom, and where an atom has unlike bonds the one that breaks", "here": "0, (*N)₂(*NH)SiF, bond to *NH (a back bond)"}], "method": "The structures were to be converged with r²SCAN+rVV10 on a slab, in VASP 6.6.1, after any search for them with a learned potential.", "no_result": "The search with the potential found no path. Nor did the potential find a product that holds together.", "run_times": ["search for the lowest product with the learned potential PET-MAD and D3(BJ), 2 runs (97 atoms): 339 to 347 s each on 16 vCPUs (AMD EPYC).", "search for the step's paths with the learned potential PET-MAD and D3(BJ) (97 atoms): 2,352 s on 16 vCPUs (Intel Xeon).", "starts for a second search with the learned potential PET-MAD and D3(BJ) (97 atoms): 226 s on 8 vCPUs (AMD EPYC).", "searches for saddles and their ends with a learned potential, and not DFT (97 atoms): 45 s on one shared H100.", "r²SCAN+rVV10 relaxation in VASP, with the learned potential PET-MAD choosing the steps (95 atoms): 328 s on 16 vCPUs (AMD EPYC).", "r²SCAN+rVV10 single point in VASP, after a rough start in RPBE (95 atoms): 501 s on 32 vCPUs (AMD EPYC).", "r²SCAN+rVV10 relaxation of a molecule in VASP, with the learned potential PET-MAD choosing the steps (2 atoms): 57 s on 8 vCPUs (AMD EPYC).", "r²SCAN+rVV10 single point of a molecule in VASP, after a rough start in RPBE (2 atoms): 91 s on 8 vCPUs (AMD EPYC)."]}